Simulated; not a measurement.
{"title": "Diffusion of Os through CoSi₂, as an interstitial", "series": ["Guests in CoSi₂, between the sites", "Os in silicides, between the sites"], "method": "Plane-wave PAW DFT in our DFT code, in a neutral periodic cell of the ideal crystal, of fixed size, at 0 K, with no zero-point energy or spin–orbit coupling. The learned potential PET-OMat-S 1.0 proposed starting structures, and gives none of the values. r²SCAN relaxed them with quicker settings: a 2×2×2 k-mesh, a smearing of 0.2 eV, coarser grids, larger cores for a host's late metals, and plane waves that fade out around 390 eV. r²SCAN's energies are single points at those structures, on a 5×5×5 mesh (interpolated from a coarser one) with that cutoff at 570 eV and a search for lower electronic and magnetic states, and are extrapolated from a smearing of 0.1 eV to none. PBEsol, RPBE and optB86b-vdW gave single points on the coarse mesh, with spin only where r²SCAN has moments and with those structures stretched to each one's own lattice, and take r²SCAN's correction for the mesh.", "search": "The potential found 19 forms and tried 69 paths between them. r²SCAN then made 17 relaxations, screened the saddles that could matter by single points, and made 2 climbing-image elastic bands, from bent starts. No saddle's vibrations were calculated. The search lets the guest push out a host atom that stays near, but adds no other defect to the ideal crystal. This is diffusion through the perfect lattice, while in a real film grain boundaries are often much faster.", "definitions": "The migration barrier is the highest saddle of the lowest path found on which the guest can travel without end, over the defect's lowest form. The highest saddle over the guest's own element is the solution energy plus the barrier. The guest comes from hexagonal close-packed Os. A relaxation volume is by how much the defect would swell a free crystal, and directions are on the conventional cell's three axes.", "known_errors": "Interstitials' barriers in compounds haven't been checked against measurements. In tests, a final mesh 1.6 times as dense moved 9 barriers by 0.01 eV on average (0.4% of their size, and 0.03 eV at most), and 21 vacancies' formation energies by 0.03 eV on average (1.4% of their size, and 0.13 eV at most). Cells of twice the size moved 14 barriers by 0.09 eV on average (3.0% of their size, and 0.39 eV at most), and 12 vacancies' formation energies by 0.07 eV on average (2.3% of their size, and 0.29 eV at most). VASP in our DFT code's place moved 7 barriers by 0.01 eV on average (0.3% of their size, and 0.02 eV at most), and 4 vacancies' formation energies by 0.01 eV on average (0.3% of their size, and 0.02 eV at most). The search can miss a lower path or form. Of 53 routes that a test searched again, twice as hard and with other potentials, 4 ended with a saddle or a resting form over 0.1 eV lower, and 2 with one that much higher, by up to 23% of the barrier. ", "host": {"name": "CoSi₂", "structure": "fluorite", "space_group": "Fm-3m (225)", "r²SCAN lattice constants, Å": [5.316, 5.316, 5.316], "r²SCAN bulk modulus, GPa": 197, "supercell": "192 sites, at least 15.04 Å from their images", "formation energy, eV per atom": {"r²SCAN": -0.41, "PBEsol": -0.58, "RPBE": -0.41, "optB86b-vdW": -0.45}, "r²SCAN mean Bader charges, e": {"Co": -1.16, "Si": 0.58}, "r²SCAN chemical potentials, in eV from the pure elements'": {"Co-rich": {"Co": 0.0, "Si": -0.62}, "Si-rich": {"Co": -1.23, "Si": 0.0}}}, "values": {"migration barrier, eV": {"r²SCAN": 2.67, "PBEsol": 2.75, "RPBE": 2.5, "optB86b-vdW": 2.59}, "solution energy, eV": {"r²SCAN": 0.4, "PBEsol": 0.3, "RPBE": 0.41, "optB86b-vdW": 0.52}, "highest saddle over the guest's own element, eV": {"r²SCAN": 3.07, "PBEsol": 3.05, "RPBE": 2.91, "optB86b-vdW": 3.11}, "directions": "That barrier is for travel in all three dimensions.", "agreement": "r²SCAN, PBEsol, RPBE and optB86b-vdW put the migration barrier from 2.50 to 2.75 eV, a spread of 9% of r²SCAN's value."}, "rates": {"about": "Each is log₁₀ of a rate in s⁻¹, as ν exp(−E/kT) with that functional's energy. ν is 3.2 THz, the frequency in a sine-shaped well of the limiting hop's r²SCAN height, length and mass. That leaves out the entropy and the number of equivalent hops, which can add two or more decades, and an error of 0.1 eV is 0.75 decades at 400 °C.", "one interstitial's passages over the highest saddle": {"100 °C": {"r²SCAN": -23.5, "PBEsol": -24.6, "RPBE": -21.2, "optB86b-vdW": -22.5}, "400 °C": {"r²SCAN": -7.5, "PBEsol": -8.1, "RPBE": -6.2, "optB86b-vdW": -6.9}, "800 °C": {"r²SCAN": -0.0, "PBEsol": -0.4, "RPBE": 0.8, "optB86b-vdW": 0.3}}}, "the lowest form, in r²SCAN": {"form": "The guest lies off the sites, 2.3 Å from the nearest.", "guest's nearest atoms' distances, Å": {"Si": [2.45, 2.45, 2.45, 2.45, 2.45, 2.45, 2.45, 2.45], "Co": [2.64, 2.64, 2.64, 2.64, 2.64, 2.64]}, "guest's Bader charge, e": -1.36, "guest's Bader volume, Å³": 16.0, "guest's moment, μB": 0.0, "relaxation volume, Å³": 9.9, "atoms around the guest (x y z from it, Å)": "Si -1.42 -1.42 -1.42; Si 1.42 1.42 1.42; Si -1.42 1.42 -1.42; Si 1.42 -1.42 -1.42; Si -1.42 1.42 1.42; Si 1.42 1.42 -1.42; Si -1.42 -1.42 1.42; Si 1.42 -1.42 1.42; Co 0.00 -2.64 0.00; Co 0.00 0.00 -2.64; Co -2.64 0.00 0.00; Co 0.00 0.00 2.64; Co 2.64 0.00 0.00; Co 0.00 2.64 0.00"}, "the highest saddle, in r²SCAN": {"on a hop in which": "the guest moves 2.47 Å", "guest's nearest atoms' distances, Å": {"Si": [2.29, 2.29, 2.31, 2.31], "Co": [2.82, 2.82, 2.86, 2.86, 2.91]}, "guest's Bader charge, e": -1.57, "guest's Bader volume, Å³": 21.2, "guest's moment, μB": 0.04, "relaxation volume, Å³": 15.0, "atoms around the guest (x y z from it, Å)": "Si 1.61 0.13 1.62; Si -1.61 0.13 1.62; Si 1.68 0.02 -1.58; Si -1.68 0.02 -1.58; Co 0.00 -1.11 -2.59; Co 0.00 -1.14 2.58; Co 2.61 -1.16 0.03; Co -2.61 -1.16 0.03; Co 0.00 1.48 -2.50; Si 1.32 -2.56 -1.30; Si -1.32 -2.56 -1.30; Si 1.32 -2.56 1.33; Si -1.32 -2.56 1.33; Si -1.35 2.74 1.39; Si 1.37 2.75 1.39; Si -1.44 2.86 -1.37; Si 1.44 2.87 -1.37"}, "path": {"about": "Energies here are r²SCAN's with the quicker settings, over form A, which is the lowest with the final ones. These hops can be repeated without end, and each round advances the guest by 3.26 Å along [-1 2 -1] on average.", "forms": {"A": {"energy, eV": 0.0, "form": "The guest lies off the sites, 2.3 Å from the nearest."}, "B": {"energy, eV": 1.1, "form": "The guest lies off the sites, 2.18 Å from the nearest. Empty or shared site: Co (2.5 Å from the guest). An atom of Co (3.7 Å from the guest) lies off the sites, 2.37 Å from an atom of Si."}, "C": {"energy, eV": 0.04, "form": "The guest is on a site of Co, 0.1 Å from its centre. An atom of Co (2.6 Å from the guest) lies off the sites, 2.38 Å from an atom of Si."}}, "hops": [{"from": "A", "to": "B", "in which": "an atom of Co moves 2.66 Å", "top, eV": 2.04}, {"from": "B", "to": "C", "in which": "the guest moves 2.47 Å", "top, eV": 2.59}, {"from": "C", "to": "B", "in which": "the guest moves 2.47 Å", "top, eV": 2.59}, {"from": "B", "to": "A", "in which": "an atom of Co moves 2.66 Å", "top, eV": 2.04}]}, "run_times": ["r²SCAN relaxation of the perfect supercell, in our DFT code (192 atoms): 121 s on 16 vCPUs (AMD EPYC).", "r²SCAN single points at the full cutoff, on the fine mesh with a search for lower electronic states, and on the coarse mesh, in our DFT code (192 atoms): 1,578 s on 32 vCPUs (AMD EPYC).", "single points in PBEsol, RPBE, optB86b-vdW, in our DFT code (192 atoms): 746 s on 8 vCPUs (AMD EPYC).", "relaxations of a reference crystal or molecule in each functional, in our DFT code, 8 runs (2 to 8 atoms): 11 to 39 s each on 8 vCPUs (AMD EPYC).", "a search for forms and paths with the learned potential PET-OMat-S 1.0, which only proposes structures, 2 runs (193 atoms): 1,295 to 2,100 s each on 8 vCPUs (AMD EPYC, Intel Xeon).", "a stretch of the search for the lowest path, which is many r²SCAN relaxations and elastic bands, in our DFT code (193 atoms): 348 s on one H100.", "r²SCAN single points at the full cutoff, on the fine mesh with a search for lower electronic states, and on the coarse mesh, in our DFT code, 3 runs (193 atoms): 52 to 110 s each on one H100.", "single points in PBEsol, RPBE, optB86b-vdW, in our DFT code (193 atoms): 63 s on one H100."]}